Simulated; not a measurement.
{"series": "Clusters of 3 atoms on bare TiC(100)", "what_changes": "the metal", "about": "These values are gathered from the members' own records, and the series may have further members that aren't given here. A pair of members is compared in the methods that have both. The methods disagree on it if two put it in opposite orders, each by more than any stated margin, and it's otherwise too close to tell if one is within that margin. Signs are counted likewise. A percentage is null where the mean size is within the margin. Agreement between methods doesn't show that they're right.", "quantities": [{"quantity": "heaped less flat, for the whole cluster (positive if flat is lower), in eV", "methods_and_checks": ["Slab DFT in our DFT code, on the lowest flat and heaped clusters that a search with learned potentials and DFT found. Each semilocal method relaxed those, and any hybrid's or VASP's values are single points. A positive binding is a gain. One that breaks or much stretches a bond of the slab counts as reacted, and is used only where no other was found, or where most clusters react. A cluster is heaped if an atom sits on top of others, or stands over 1.2 Å above one and clearly further from the slab, so an upright one counts. Any other is called flat, and can be tilted, puckered or even three-dimensional. Either may be a saddle. This method missed our own marks against measurements. In r²SCAN+rVV10, dimers' binding on metals had a median error of 47% (0.09 eV; always guessing the measured median gives 34%), too strong in 6 of 14, with the right sign in 10 of 11 changes over 0.1 eV. Lone atoms' binding, nearly all on metals, had a median error of 26% (0.53 eV; always guessing the measured median gives 15%), too strong in 21 of 26, with the right sign in 48 of 62 changes over 0.1 eV. Whether the flat cluster of six is the lower gave the observed wetting in 50 of 59 pairs, and wrongly said 'wets' in 9 and 'does not wet' in 0, while guessing that metals alone are wetted gets 50. No nitride, silica or passivated face was among these. The search can miss a form's lowest cluster, and the slab, its mesh or a sheet's cell can be too small. A search of twice the effort from another seed, on 25 random pairs whose surface mostly stays intact, ended over 0.1 eV lower for 8 of 129 structures and as much higher for 1 (by at most 1.2 eV, or 11% of that one's binding against free atoms). It found 6 forms that the first hadn't, and missed 3. With a denser mesh (and a metal one layer thicker) or a wider sheet, the binding per atom of 12 clusters of four against free atoms moved by at most 0.09 eV (2%). Heaped less flat moved by at most 0.11 eV (10% of its mean size), but for one case whose new search missed the lowest heap, by 2.0 eV."], "members": [{"member": "Ag", "r²SCAN+rVV10": 0.06, "RPBE": -0.34, "PBEsol": 0.04}, {"member": "Al", "r²SCAN+rVV10": 0.92, "RPBE": 0.53, "PBEsol": 0.88}, {"member": "Au", "r²SCAN+rVV10": -0.5, "RPBE": -0.87, "PBEsol": -0.4}, {"member": "Bi", "r²SCAN+rVV10": 1.33, "RPBE": 0.98, "PBEsol": 1.38}, {"member": "Co", "r²SCAN+rVV10": 1.76, "RPBE": 1.22}, {"member": "Cu", "r²SCAN+rVV10": 0.37, "RPBE": -0.02, "PBEsol": 0.41}, {"member": "In", "r²SCAN+rVV10": 0.81, "RPBE": 0.64, "PBEsol": 0.76}, {"member": "Ir", "r²SCAN+rVV10": 1.78, "RPBE": 1.46, "PBEsol": 1.91}, {"member": "Mg", "r²SCAN+rVV10": 0.84, "RPBE": 0.57, "PBEsol": 0.82}, {"member": "Mn", "r²SCAN+rVV10": 1.01, "RPBE": 0.73, "PBEsol": 1.29}, {"member": "Ni", "r²SCAN+rVV10": 1.5, "RPBE": 1.29}, {"member": "Pd", "note": "Its own record lists doubts.", "r²SCAN+rVV10": 1.85, "RPBE": 1.44, "PBEsol": 1.84}, {"member": "Pt", "note": "Its own record lists doubts.", "r²SCAN+rVV10": 1.13, "RPBE": 0.69, "PBEsol": 1.1}, {"member": "Re", "r²SCAN+rVV10": 2.46, "RPBE": 1.97, "PBEsol": 2.39}, {"member": "Rh", "note": "Its own record lists doubts.", "r²SCAN+rVV10": 1.79, "RPBE": 1.67, "PBEsol": 2.04}, {"member": "Ru", "note": "A reacted structure lies 0.5 eV lower in r²SCAN+rVV10. Its own record lists doubts.", "r²SCAN+rVV10": 1.92, "PBEsol": 1.97}, {"member": "Sb", "r²SCAN+rVV10": 1.42, "RPBE": 1.1, "PBEsol": 1.49}, {"member": "Sn", "note": "Its own record lists doubts.", "r²SCAN+rVV10": 2.06, "RPBE": 1.71, "PBEsol": 1.99}, {"member": "Ta", "note": "A reacted structure lies 0.3 eV lower in r²SCAN+rVV10. Its own record lists doubts.", "r²SCAN+rVV10": 3.0, "PBEsol": 3.36}, {"member": "Ti", "note": "Its own record lists doubts.", "r²SCAN+rVV10": 2.4, "RPBE": 2.41, "PBEsol": 3.07}, {"member": "Zn", "r²SCAN+rVV10": 0.33, "RPBE": 0.09, "PBEsol": 0.33}], "agreement": {"margin": 0.05, "RPBE against r²SCAN+rVV10": {"on_each_member's_sign": {"agree": 17, "disagree": 1, "too_close_to_tell": 1}, "on_each_pair's_order": {"agree": 157, "disagree": 4, "too_close_to_tell": 10}, "mean_difference": -0.318, "mean_absolute_difference_as_percent_of_the_mean_size": 25.0, "mean_absolute_difference_in_changes_between_members_as_percent_of_their_mean_size": 16.2}, "PBEsol against r²SCAN+rVV10": {"on_each_member's_sign": {"agree": 18, "disagree": 0, "too_close_to_tell": 1}, "on_each_pair's_order": {"agree": 161, "disagree": 5, "too_close_to_tell": 5}, "mean_difference": 0.0889, "mean_absolute_difference_as_percent_of_the_mean_size": 8.9, "mean_absolute_difference_in_changes_between_members_as_percent_of_their_mean_size": 17.8}}}, {"quantity": "binding per atom, against lone adatoms, in eV", "methods_and_checks": ["Slab DFT in our DFT code, on the lowest flat and heaped clusters that a search with learned potentials and DFT found. Each semilocal method relaxed those, and any hybrid's or VASP's values are single points. A positive binding is a gain. One that breaks or much stretches a bond of the slab counts as reacted, and is used only where no other was found, or where most clusters react. A cluster is heaped if an atom sits on top of others, or stands over 1.2 Å above one and clearly further from the slab, so an upright one counts. Any other is called flat, and can be tilted, puckered or even three-dimensional. Either may be a saddle. This method missed our own marks against measurements. In r²SCAN+rVV10, dimers' binding on metals had a median error of 47% (0.09 eV; always guessing the measured median gives 34%), too strong in 6 of 14, with the right sign in 10 of 11 changes over 0.1 eV. Lone atoms' binding, nearly all on metals, had a median error of 26% (0.53 eV; always guessing the measured median gives 15%), too strong in 21 of 26, with the right sign in 48 of 62 changes over 0.1 eV. Whether the flat cluster of six is the lower gave the observed wetting in 50 of 59 pairs, and wrongly said 'wets' in 9 and 'does not wet' in 0, while guessing that metals alone are wetted gets 50. No nitride, silica or passivated face was among these. The search can miss a form's lowest cluster, and the slab, its mesh or a sheet's cell can be too small. A search of twice the effort from another seed, on 25 random pairs whose surface mostly stays intact, ended over 0.1 eV lower for 8 of 129 structures and as much higher for 1 (by at most 1.2 eV, or 11% of that one's binding against free atoms). It found 6 forms that the first hadn't, and missed 3. With a denser mesh (and a metal one layer thicker) or a wider sheet, the binding per atom of 12 clusters of four against free atoms moved by at most 0.09 eV (2%). Heaped less flat moved by at most 0.11 eV (10% of its mean size), but for one case whose new search missed the lowest heap, by 2.0 eV."], "members": [{"member": "Ag", "r²SCAN+rVV10": 0.49, "RPBE": 0.5, "PBEsol": 0.49}, {"member": "Al", "r²SCAN+rVV10": 0.49, "RPBE": 0.41, "PBEsol": 0.51}, {"member": "Au", "r²SCAN+rVV10": 0.64, "RPBE": 0.62, "PBEsol": 0.65}, {"member": "Bi", "r²SCAN+rVV10": 0.54, "RPBE": 0.51, "PBEsol": 0.52}, {"member": "Co", "r²SCAN+rVV10": 0.7, "RPBE": 0.6}, {"member": "Cu", "r²SCAN+rVV10": 0.6, "RPBE": 0.52, "PBEsol": 0.61}, {"member": "Fe", "r²SCAN+rVV10": 0.54, "RPBE": 0.5}, {"member": "In", "r²SCAN+rVV10": 0.2, "RPBE": 0.13, "PBEsol": 0.26}, {"member": "Ir", "r²SCAN+rVV10": 0.87, "RPBE": 0.8, "PBEsol": 0.84}, {"member": "Mg", "r²SCAN+rVV10": 0.39, "RPBE": 0.47, "PBEsol": 0.48}, {"member": "Mn", "r²SCAN+rVV10": 0.67, "RPBE": 0.66, "PBEsol": 0.72}, {"member": "Mo", "note": "Its own record lists doubts.", "r²SCAN+rVV10": 0.68, "RPBE": 0.72, "PBEsol": 0.78}, {"member": "Nb", "note": "Its own record lists doubts.", "r²SCAN+rVV10": 0.72, "RPBE": 0.79, "PBEsol": 0.86}, {"member": "Ni", "r²SCAN+rVV10": 0.46, "RPBE": 0.41}, {"member": "Pd", "note": "Its own record lists doubts.", "r²SCAN+rVV10": 0.31, "RPBE": 0.22, "PBEsol": 0.33}, {"member": "Pt", "note": "Its own record lists doubts.", "r²SCAN+rVV10": 0.47, "RPBE": 0.37, "PBEsol": 0.52}, {"member": "Re", "r²SCAN+rVV10": 0.75, "RPBE": 0.73, "PBEsol": 0.77}, {"member": "Rh", "note": "Its own record lists doubts.", "r²SCAN+rVV10": 0.48, "RPBE": 0.46, "PBEsol": 0.48}, {"member": "Ru", "note": "A reacted structure lies 0.5 eV lower in r²SCAN+rVV10. Its own record lists doubts.", "r²SCAN+rVV10": 0.47, "RPBE": 0.52, "PBEsol": 0.55}, {"member": "Sb", "r²SCAN+rVV10": 0.53, "RPBE": 0.49, "PBEsol": 0.5}, {"member": "Sn", "note": "Its own record lists doubts.", "r²SCAN+rVV10": 0.86, "RPBE": 0.77, "PBEsol": 0.82}, {"member": "Ta", "note": "A reacted structure lies 0.3 eV lower in r²SCAN+rVV10. Its own record lists doubts.", "r²SCAN+rVV10": 0.65, "PBEsol": 0.77}, {"member": "Ti", "note": "Its own record lists doubts.", "r²SCAN+rVV10": 0.29, "RPBE": 0.44, "PBEsol": 0.51}, {"member": "W", "note": "A reacted structure lies 0.4 eV lower in r²SCAN+rVV10. Its own record lists doubts.", "r²SCAN+rVV10": 0.62, "RPBE": 0.65, "PBEsol": 0.71}, {"member": "Zn", "r²SCAN+rVV10": 0.74, "RPBE": 0.28, "PBEsol": 0.69}], "agreement": {"margin": 0.04, "RPBE against r²SCAN+rVV10": {"on_each_member's_sign": {"agree": 24, "disagree": 0}, "on_each_pair's_order": {"agree": 192, "disagree": 21, "too_close_to_tell": 63}, "mean_difference": -0.0392, "mean_absolute_difference_as_percent_of_the_mean_size": 13.3, "mean_absolute_difference_in_changes_between_members_as_percent_of_their_mean_size": 53.0}, "PBEsol against r²SCAN+rVV10": {"on_each_member's_sign": {"agree": 22, "disagree": 0}, "on_each_pair's_order": {"agree": 169, "disagree": 3, "too_close_to_tell": 59}, "mean_difference": 0.0414, "mean_absolute_difference_as_percent_of_the_mean_size": 10.0, "mean_absolute_difference_in_changes_between_members_as_percent_of_their_mean_size": 36.9}}}, {"quantity": "energy per atom over the bulk metal, in eV", "methods_and_checks": ["Slab DFT in our DFT code, on the lowest flat and heaped clusters that a search with learned potentials and DFT found. Each semilocal method relaxed those, and any hybrid's or VASP's values are single points. A positive binding is a gain. One that breaks or much stretches a bond of the slab counts as reacted, and is used only where no other was found, or where most clusters react. A cluster is heaped if an atom sits on top of others, or stands over 1.2 Å above one and clearly further from the slab, so an upright one counts. Any other is called flat, and can be tilted, puckered or even three-dimensional. Either may be a saddle. This method missed our own marks against measurements. In r²SCAN+rVV10, dimers' binding on metals had a median error of 47% (0.09 eV; always guessing the measured median gives 34%), too strong in 6 of 14, with the right sign in 10 of 11 changes over 0.1 eV. Lone atoms' binding, nearly all on metals, had a median error of 26% (0.53 eV; always guessing the measured median gives 15%), too strong in 21 of 26, with the right sign in 48 of 62 changes over 0.1 eV. Whether the flat cluster of six is the lower gave the observed wetting in 50 of 59 pairs, and wrongly said 'wets' in 9 and 'does not wet' in 0, while guessing that metals alone are wetted gets 50. No nitride, silica or passivated face was among these. The search can miss a form's lowest cluster, and the slab, its mesh or a sheet's cell can be too small. A search of twice the effort from another seed, on 25 random pairs whose surface mostly stays intact, ended over 0.1 eV lower for 8 of 129 structures and as much higher for 1 (by at most 1.2 eV, or 11% of that one's binding against free atoms). It found 6 forms that the first hadn't, and missed 3. With a denser mesh (and a metal one layer thicker) or a wider sheet, the binding per atom of 12 clusters of four against free atoms moved by at most 0.09 eV (2%). Heaped less flat moved by at most 0.11 eV (10% of its mean size), but for one case whose new search missed the lowest heap, by 2.0 eV."], "members": [{"member": "Ag", "r²SCAN+rVV10": 0.86, "RPBE": 0.49, "PBEsol": 0.78}, {"member": "Al", "r²SCAN+rVV10": 0.37, "RPBE": 0.48, "PBEsol": 0.39}, {"member": "Au", "r²SCAN+rVV10": 0.74, "RPBE": 0.31, "PBEsol": 0.64}, {"member": "Co", "r²SCAN+rVV10": 1.24, "RPBE": 1.18}, {"member": "Cu", "r²SCAN+rVV10": 0.92, "RPBE": 0.72, "PBEsol": 0.84}, {"member": "Fe", "r²SCAN+rVV10": 1.29, "RPBE": 1.18}, {"member": "Ir", "r²SCAN+rVV10": 1.63, "RPBE": 1.34, "PBEsol": 1.59}, {"member": "Mg", "r²SCAN+rVV10": 0.26, "RPBE": 0.4, "PBEsol": 0.26}, {"member": "Mo", "note": "Its own record lists doubts.", "r²SCAN+rVV10": 2.0, "RPBE": 1.78, "PBEsol": 1.9}, {"member": "Nb", "note": "Its own record lists doubts.", "r²SCAN+rVV10": 1.49, "RPBE": 1.33, "PBEsol": 1.41}, {"member": "Ni", "r²SCAN+rVV10": 1.13, "RPBE": 0.9}, {"member": "Pd", "note": "Its own record lists doubts.", "r²SCAN+rVV10": 0.61, "RPBE": 0.32, "PBEsol": 0.53}, {"member": "Pt", "note": "Its own record lists doubts.", "r²SCAN+rVV10": 0.79, "RPBE": 0.53, "PBEsol": 0.75}, {"member": "Re", "r²SCAN+rVV10": 2.58, "RPBE": 2.33, "PBEsol": 2.5}, {"member": "Rh", "note": "Its own record lists doubts.", "r²SCAN+rVV10": 1.15, "RPBE": 0.89, "PBEsol": 1.13}, {"member": "Ru", "note": "A reacted structure lies 0.5 eV lower in r²SCAN+rVV10. Its own record lists doubts.", "r²SCAN+rVV10": 1.9, "RPBE": 1.7, "PBEsol": 1.95}, {"member": "Ta", "note": "A reacted structure lies 0.3 eV lower in r²SCAN+rVV10. Its own record lists doubts.", "r²SCAN+rVV10": 1.96, "PBEsol": 1.8}, {"member": "Ti", "note": "Its own record lists doubts.", "r²SCAN+rVV10": 0.81, "RPBE": 0.81, "PBEsol": 0.77}, {"member": "W", "note": "A reacted structure lies 0.4 eV lower in r²SCAN+rVV10. Its own record lists doubts.", "r²SCAN+rVV10": 2.7, "RPBE": 2.41, "PBEsol": 2.52}, {"member": "Zn", "r²SCAN+rVV10": 0.52, "RPBE": 0.42, "PBEsol": 0.51}], "agreement": {"margin": 0.04, "RPBE against r²SCAN+rVV10": {"on_each_member's_sign": {"agree": 19, "disagree": 0}, "on_each_pair's_order": {"agree": 154, "disagree": 9, "too_close_to_tell": 8}, "mean_difference": -0.183, "mean_absolute_difference_as_percent_of_the_mean_size": 17.3, "mean_absolute_difference_in_changes_between_members_as_percent_of_their_mean_size": 21.3}, "PBEsol against r²SCAN+rVV10": {"on_each_member's_sign": {"agree": 17, "disagree": 0}, "on_each_pair's_order": {"agree": 128, "disagree": 2, "too_close_to_tell": 6}, "mean_difference": -0.06, "mean_absolute_difference_as_percent_of_the_mean_size": 5.4, "mean_absolute_difference_in_changes_between_members_as_percent_of_their_mean_size": 7.8}}}]}